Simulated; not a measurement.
{"formula": "SrCa2B18", "space_group": "P4/mmm", "property": "plasma frequency and Fermi velocity", "method": {"name": "r²SCAN", "program": "The DFT code and BoltzTraP2 26.3.1", "known_error": "In our tests on 28 metals, its plasma frequencies missed the measured ones by 13% in the median and were mostly too high, most of all in the magnets Fe and FeSn, at 1.7 and 2.6 times the measured."}, "caution": "Some of these results are doubtful; see the notes after them.", "structure": {"cell": {"a": 4.155, "c": 12.463}, "sites": [["Sr", "1a", 0, 0, 0], ["Ca", "2g", 0, 0, 0.3341], ["B", "2h", 0.5, 0.5, 0.0684], ["B", "2h", 0.5, 0.5, 0.267], ["B", "2h", 0.5, 0.5, 0.4011], ["B", "4o", 0.2022, 0.5, 0.5], ["B", "8t", 0.2025, 0.5, 0.1683]], "relaxed_in": "r²SCAN", "starting_structure": "a guess, made by putting other elements into another crystal's structure, and relaxing or resizing it with learned potentials"}, "values": {"plasma_frequency_eV": null, "rms_fermi_velocity_1e5_m_per_s": null, "resistivity_times_mean_free_path_1e-16_ohm_m2": null}, "ground_state": {"method": "r²SCAN", "program": "dft", "energy_above_hull_meV_per_atom": 0, "magnetic_order": "none"}, "notes_on_the_results": {"notes": ["BoltzTraP2 interpolated the bands from 4232 irreducible k-points. The sums over the Fermi surface are at 300 K, without spin–orbit coupling. The plasma frequency is Drude's, unscreened. All electrons are taken to have one mean free path λ, which isn't calculated. Correlations that make electrons heavier are left out. The figures below failed a check, so they are only a guide, and aren't given as values.", "The plasma frequency is 0.46 eV in the ab plane and 0.45 along c, with a root mean square of 0.45. The root-mean-square velocity is 2.61 × 10⁵ m/s. On their own k-mesh, these sums have 0.012 states per eV and atom at the Fermi level.", "The resistivity times λ is 681 × 10⁻¹⁶ Ω m² in the ab plane and 690 along c, with a harmonic mean of 684.", "With under 0.02 states per eV and atom at the Fermi level the sums are unsure, since the k-meshes may miss or misjudge such small pockets of carriers. The valence and conduction bands overlap by next to nothing, if at all, so the number of carriers depends strongly on the temperature.", "The remaining notes are on the crystal's structure and ground state.", "The ground state's bands, in r²SCAN, touch or overlap only slightly, and that functional can close a real gap."]}, "run_times": {"this_property": ["r²SCAN single point with band energies, 13 runs (21 atoms, 196 k-points): from 9 s (bands at 50 k-points) to 32 s (bands at 1,411 k-points) on 16 vCPUs (AMD EPYC), summing to 3.7 min.", "BoltzTraP2, band interpolation and Boltzmann transport, 5 runs (21 atoms, 7 bands): from 4 s (50 irreducible k-points) to 24 s (1,598 irreducible k-points) on 4 vCPUs (AMD EPYC), summing to 46 s.", "BoltzTraP2, band interpolation and Boltzmann transport (21 atoms, 7 bands, 4,232 irreducible k-points): 2.0 min on 32 vCPUs (AMD EPYC).", "Together these used 2.1 vCPU-hours."]}}